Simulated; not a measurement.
{"reaction": "MoCl5 + cyclo[OSiH2OSiH2OSiH2OSiH2] → Mo(OSiH2OSiH2OSiH2OSiH2Cl)Cl4", "site": "cyclo[OSiH2OSiH2OSiH2OSiH2] stands for a siloxane ring of four Si. The surface is silica.", "what": "Exchange, which opens the ring. It breaks Mo–Cl and Si–O, and makes Mo–O and Si–Cl.", "about": "In area-selective deposition, unwanted growth often starts at a few sites or flaws of the surface that should stay bare. This is one first reaction at such a site, of a precursor, a fragment of one, an inhibitor, a co-reactant or a by-product. The second reactant is a small molecule that stands for one site of a surface, and its other groups only cap the bonds that would go on into the solid. It's free in the gas, so it lacks the solid's stiffness, crowding and neighbouring sites, and a cap that bends round and binds can set a value or a trend. Each molecule is taken as a monomer, though some dimerise, as many of Al's do. The entropies and rates are those of two free molecules, so they don't give a chance of sticking to a surface. The reaction was listed by rule, so the same pair may react faster in another way, and its molecules may never have been made. A complex may be held by a cap, and needn't be the lowest. Formulas show which atoms were joined at the start, and no multiple bonds.", "method": {"program": "PySCF 2.15.1, in Gaussian basis sets with density fitting. Elements beyond Kr have scalar-relativistic core potentials, and lighter ones no relativity.", "search": "The learned potential OrbMol-v2 searched each molecule's shapes, conformers and spins. It sought the path from random guesses with the bonds half made, and by drawing the free molecules together, and followed each saddle down on both sides. Isomers of one complex are taken to interconvert freely.", "structures": "The lowest few forms of each molecule and the lowest path's saddles were relaxed in ωB97X-D3(BJ), in def2-TZVP with def2-SVP on C and H. So were that path's intermediates, and the reactants' complex and the deepest one where the potential binds them by over 34 kJ/mol, in one whole spin. That functional also gave the harmonic vibrations (by finite differences), the dipoles, the Mayer bond orders and the Hirshfeld charges, whose free atoms are spherical, spin-restricted Hartree–Fock ones.", "energies": "Single points on those structures in def2-TZVPD, with no counterpoise correction. ωB97M-V is the main method, and each molecule has the spin that is lowest in it. Open shells are unrestricted, and so is a singlet saddle, pair's complex or molecule with a partly filled d shell, where ωB97X-D3(BJ) finds that lower. Those states were tested for stability only in that functional, from which the others start. The d⁰ molecules of Cr, Ru and Os were tested too, unless a doubt says otherwise, but are taken as open shells only where all four functionals prefer that by 8 kJ/mol or more, since exact exchange favours it. Other singlet molecules are restricted and untested. r²SCAN has no exact exchange, and usually puts barriers too low. Spin–orbit coupling is left out, but for the levels of free O, OH and halogen atoms, which are from separate first-order PBE0 runs in our DFT code.", "thermal_terms": "Ideal gases at 1 bar, of rigid rotors with unscaled harmonic vibrations, each in one conformer. The entropy of modes under about 100 cm⁻¹ is damped by Grimme's formula. All the methods share these terms.", "rates": "Transition-state theory from the free reactants over each saddle, with Eckart's tunnelling. That is in series with their meeting, as hard spheres 5 Å across, and with the products' parting, by detailed balance with such a meeting (or for a single product, with its falling apart at kT/h). They're forward rates, in the limit of high pressure, with any complex in a steady state. An error of 10 kJ/mol changes one eightfold at 300 °C. The shared entropies' error can be tenfold too, and isn't in the spread."}, "known_errors": ["Against measurements on small molecules, ωB97M-V missed three of our five marks. Its reaction enthalpies are off by 7 kJ/mol on average (8%) in 27 cases with no transition metal, which passed, and by 20 (24%) in 14 with one, which missed. Its 16 rates of abstraction are off threefold on average, which passed. Its 12 other rates are off twentyfold, and their changes between like cases by 106%, which missed. The worst are its only two of transition metals: Ti(NMe2)4 with NH3 is ten million times too slow, for no known reason, and Fe(CO)4 with H2, which changes spin, 20,000 times too fast. Its 20 activation energies are off by 7 kJ/mol (42%), which missed. In that order CCSD(T), which lacks that Ti case, is off by 6%, 16%, elevenfold, eightfold and 21%. Four more cases have no calculated rate. Nearly all the rates are of silanes and germanes, and none is of Mo, W, Ru, Rh or Ir, nor of an exchange between centres, a silylation, an addition to an oxo or a transfer of O.", "In 47 random cases with a rate, most of them small, a separate search from other random starts gave one over ten times higher in 1 (2%), by 300,000 times, and over ten times lower in 2.", "DFT refines only the potential's lowest saddle for a stage, unless that fails. ", "No site's model was checked against a measurement on a surface. So a small difference between two sites may be chance."], "molecules": {"MoCl5": {"spin": "doublet", "reacting_bonds": ["Mo–Cl 2.28 Å, order 1.13"], "charges_e": ["Mo +0.65"], "dipole_D": 1.23, "symmetry_number": 2}, "cyclo[OSiH2OSiH2OSiH2OSiH2]": {"spin": "singlet", "reacting_bonds": ["Si–O 1.63 Å, order 1.12"], "charges_e": ["Si +0.50"], "dipole_D": 0.0, "symmetry_number": 4}, "Mo(OSiH2OSiH2OSiH2OSiH2Cl)Cl4": {"search": "This form is from a further search, which drew its ligands' loose donor atoms to the metal. It's 11 kJ/mol under the first search's in ωB97M-V, from which the path was sought.", "spin": "doublet", "reacting_bonds": ["Mo–O 1.80 Å, order 1.10", "Si–Cl 2.05 Å, order 1.15"], "charges_e": ["Mo +0.74", "Si +0.39"], "dipole_D": 3.13, "symmetry_number": 1}}, "the_parted_bond_in_the_product": "Mo–Cl 5.10 Å, order 0.00", "reaction_enthalpy_at_298_K_kJ_mol": {"ωB97M-V": -54.6, "PW6B95-D3(BJ)": -55.7, "PBE0-D3(BJ)": -46.1, "r²SCAN-D4": -37.5, "range": "18.2 kJ/mol, 38% of their mean size", "signs": "agree"}, "of_which_zero_point_kJ_mol": 5.7, "reaction_entropy_at_298_K_J_mol_K": -202.8, "ωB97M-V_reaction_free_energy_at_1_bar_kJ_mol": {"100 °C": 20.9, "200 °C": 40.5, "300 °C": 59.8, "400 °C": 78.7}, "paths": [{"whole_spin": "doublet", "tries": 128, "path": "The lowest found. A lower one may exist.", "stages": [{"saddle_between": "the reactants' complex and the product, by descents on the potential, whose saddle is like this one", "imaginary_mode_cm-1": "154i", "enthalpy_over_the_free_reactants_at_298_K_kJ_mol": {"ωB97M-V": 38.3, "PW6B95-D3(BJ)": 29.9, "PBE0-D3(BJ)": 38.7, "r²SCAN-D4": 46.8, "range": "16.9 kJ/mol, 44% of their mean size", "signs": "agree"}, "of_which_zero_point_kJ_mol": 4.8, "entropy_at_298_K_J_mol_K": -216.2, "parting": ["Mo–Cl 2.49 Å, order 0.60", "Si–O 1.96 Å, order 0.50"], "forming": ["Mo–O 1.97 Å, order 0.57", "Si–Cl 2.28 Å, order 0.69"], "charge_on_the_first_reactants_atoms_e": 0.11, "spin_on_them": 0.99, "structure_Å": "Mo 0.00 0.00 0.00; Cl -1.10 1.77 -1.38; Cl -1.34 -1.39 -1.08; Cl 1.69 -0.20 -1.52; Cl 1.14 -1.27 1.44; Cl -1.60 0.41 1.63; O 0.76 1.74 0.51; Si 2.06 1.97 1.57; H 3.12 1.06 1.11; H 2.44 3.39 1.43; O 1.65 1.59 3.08; Si 0.58 1.49 4.32; H 1.32 1.82 5.56; H 0.03 0.13 4.37; O -0.62 2.58 4.14; Si -1.22 3.65 3.06; H -1.11 5.00 3.65; H -2.62 3.31 2.73; O -0.29 3.60 1.71; Si -0.33 3.32 0.09; H 0.81 3.94 -0.62; H -1.57 4.07 -0.24"}], "lowest_complexes_found": [{"what": "the reactants' complex", "enthalpy_over_the_free_reactants_at_298_K_kJ_mol": {"ωB97M-V": -36.3, "PW6B95-D3(BJ)": -44.1, "PBE0-D3(BJ)": -35.2, "r²SCAN-D4": -28.5, "range": "15.6 kJ/mol, 43% of their mean size", "signs": "agree"}, "entropy_at_298_K_J_mol_K": -198.2, "parting": ["Mo–Cl 2.31 Å, order 1.07", "Si–O 1.70 Å, order 0.85"], "forming": ["Mo–O 2.28 Å, order 0.23", "Si–Cl 3.22 Å, order 0.07"], "charge_on_the_first_reactants_atoms_e": 0.0, "spin_on_them": 0.98}]}], "rates": {"°C": [100, 200, 300, 400], "log10_rate_constant_cm3_per_molecule_and_s": {"ωB97M-V": [-23.0, -21.6, -20.7, -20.0], "PW6B95-D3(BJ)": [-21.8, -20.7, -19.9, -19.3], "PBE0-D3(BJ)": [-23.1, -21.7, -20.7, -20.0], "r²SCAN-D4": [-24.2, -22.6, -21.5, -20.6], "range": [2.4, 1.9, 1.6, 1.3]}, "ωB97M-V_log10_chance_per_collision": [-13.3, -12.0, -11.1, -10.4], "ωB97M-V_limited_at_300_°C_by": "a saddle", "ωB97M-V_tunnelling_factor_at_the_highest_saddle": [1.0, 1.0, 1.0, 1.0]}, "doubts": ["Some of these results are doubtful; see the notes after them."], "notes_on_the_results": {"doubts": ["In the product the new group has bent back and binds the metal again (Mo–O 2.31 Å, order 0.22), which lowers its enthalpy and entropy. A surface may not allow that, unless it's by a neighbouring group of the site itself."]}, "run_times": ["search over shapes, conformers and spins, with the learned potential OrbMol-v2, 3 runs (6 to 22 atoms): 19 to 224 s each on 4 vCPUs (AMD EPYC, Intel Xeon).", "ωB97X-D3(BJ) relaxations and vibrations, and single points in four functionals, in PySCF, 2 runs (6 to 16 atoms): 630 to 1,621 s each on 16 vCPUs (AMD EPYC).", "ωB97X-D3(BJ) relaxations and vibrations, and single points in four functionals, in PySCF, 3 runs (22 atoms): 8,968 to 18,892 s each on 32 vCPUs (AMD EPYC, Intel Xeon).", "search for a reaction's path, with the learned potential OrbMol-v2, 2 runs (22 atoms): 608 to 998 s each on 16 vCPUs (AMD EPYC).", "ωB97X-D3(BJ) saddle search and vibrations, and single points in four functionals, in PySCF (22 atoms): 8,557 s on 32 vCPUs (AMD EPYC).", "ωB97X-D3(BJ) relaxation of a complex, its vibrations, and single points in four functionals, in PySCF (22 atoms): 14,232 s on 32 vCPUs (AMD EPYC).", "search for forms with a further donor on the metal, with the learned potential OrbMol-v2 (22 atoms): 124 s on 8 vCPUs (AMD EPYC)."]}